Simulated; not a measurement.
{"material": "amorphous Si₃₉Al₃₇La₂₄ oxynitride with 35% N", "family": "silicate, aluminate and oxynitride glasses", "design": {"Al": 37, "Mg": 0, "Sr": 0, "La": 24, "Y": 0, "Sc": 0, "Ta": 0, "Ti": 0, "nitrogen": 35}, "nominal_atomic_percent": {"Si": 15.97, "Al": 15.15, "La": 9.83, "O": 38.39, "N": 20.67}, "method": "One small cell of this glass, which a learned potential quenched from the melt. r²SCAN in the DFT code relaxed the atoms without spin, in a cell whose volume the potential had set, and HSE06 was run on the result. A gap lies between a cell's highest filled and lowest empty levels at Γ, so tail and defect states count. The formation energy is from the elements' crystals and O₂ and N₂ molecules, with no correction. The quench is many orders of magnitude faster than any real melt's, and the glass has no hydrogen or pores, so a deposited film may be denser or lighter. This composition may crystallise, unmix or lose nitrogen when it is really melted.", "check_against_measurements": "None of these values has been checked against measurements.", "atoms_in_the_cell": {"Al": 12, "La": 8, "N": 16, "O": 30, "Si": 12}, "shows_crystalline_order": false, "formation_energy_ev_per_atom": -2.497, "r2scan_gap_ev": 3.219, "hse06_gap_ev": 4.205, "relaxation": {"converged": true, "steps": 6, "energy_change_ev": -0.105, "largest_force_left_ev_per_angstrom": 0.04}, "structure_from_the_learned_potential": {"cubic_cell_side_angstrom": 10.096, "positions_angstrom": {"Al": [[1.979, 6.149, 3.957], [0.89, 1.067, 7.862], [5.338, 5.185, 7.894], [5.611, 7.618, 2.744], [9.0, 8.89, 7.299], [8.554, 3.927, 4.595], [0.216, 7.562, 2.156], [3.062, 8.935, 1.936], [2.102, 8.396, 7.042], [8.456, 1.212, 5.6], [0.395, 9.258, 0.193], [9.722, 6.609, 5.754]], "La": [[3.62, 3.177, 2.894], [2.526, 4.079, 6.471], [2.806, 6.085, 0.374], [9.355, 3.765, 8.928], [1.155, 10.015, 4.555], [7.533, 8.051, 0.132], [4.364, 2.502, 9.448], [4.443, 0.369, 5.599]], "N": [[0.649, 0.87, 9.654], [8.137, 5.852, 4.658], [1.98, 5.022, 2.505], [8.303, 3.037, 6.131], [5.813, 7.697, 4.53], [0.168, 3.379, 0.946], [6.665, 6.284, 1.925], [9.173, 9.021, 1.615], [9.01, 0.443, 4.109], [1.619, 8.205, 1.053], [9.657, 8.225, 8.923], [7.385, 3.878, 3.119], [5.465, 3.484, 7.244], [9.407, 5.875, 2.138], [5.74, 6.387, 6.604], [5.56, 1.931, 1.872]], "O": [[7.09, 3.764, 0.542], [4.018, 7.435, 2.089], [1.106, 2.803, 7.696], [1.05, 5.598, 5.359], [4.966, 0.59, 7.98], [3.189, 9.776, 3.518], [4.665, 4.507, 1.083], [4.022, 10.014, 0.894], [3.595, 5.913, 4.763], [6.217, 9.167, 2.156], [0.655, 0.996, 2.214], [8.166, 1.513, 1.682], [6.415, 0.174, 10.072], [6.165, 5.843, 9.392], [1.066, 7.673, 3.715], [2.138, 0.074, 7.036], [7.26, 1.89, 8.342], [3.669, 4.815, 8.499], [7.353, 9.263, 8.003], [1.968, 7.133, 8.208], [2.624, 2.363, 0.926], [3.573, 8.15, 6.115], [0.536, 5.661, 9.708], [3.154, 2.279, 5.041], [9.627, 5.908, 7.442], [10.063, 3.676, 3.724], [0.505, 8.196, 6.275], [8.226, 7.799, 6.113], [9.528, 0.487, 6.882], [6.658, 1.165, 5.943]], "Si": [[5.515, 0.311, 1.376], [1.025, 1.933, 0.854], [7.096, 2.723, 1.916], [6.998, 6.893, 5.517], [0.36, 4.43, 2.291], [6.807, 2.618, 6.847], [6.13, 5.118, 0.77], [4.581, 7.001, 5.501], [6.497, 0.431, 8.46], [9.132, 0.437, 2.451], [7.908, 5.547, 2.896], [0.379, 6.776, 8.568]]}}, "structure_relaxed_by_dft": {"cubic_cell_side_angstrom": 10.096, "positions_angstrom": {"Al": [[1.972, 6.153, 3.965], [0.882, 1.06, 7.857], [5.349, 5.168, 7.904], [5.59, 7.614, 2.735], [8.994, 8.885, 7.292], [8.559, 3.923, 4.609], [0.22, 7.573, 2.149], [3.063, 8.963, 1.913], [2.092, 8.373, 7.042], [8.446, 1.219, 5.583], [0.398, 9.259, 0.164], [9.72, 6.61, 5.744]], "La": [[3.62, 3.19, 2.914], [2.524, 4.115, 6.482], [2.782, 6.081, 0.399], [9.344, 3.74, 8.961], [1.134, 9.984, 4.564], [7.535, 8.06, 0.148], [4.354, 2.511, 9.449], [4.443, 0.385, 5.571]], "N": [[0.654, 0.887, 9.653], [8.147, 5.86, 4.647], [1.977, 5.022, 2.516], [8.325, 3.035, 6.147], [5.794, 7.695, 4.522], [0.172, 3.375, 0.958], [6.665, 6.292, 1.924], [9.179, 9.036, 1.601], [8.995, 0.432, 4.099], [1.62, 8.209, 1.036], [9.653, 8.214, 8.914], [7.392, 3.88, 3.13], [5.483, 3.472, 7.277], [9.413, 5.885, 2.142], [5.729, 6.357, 6.592], [5.586, 1.905, 1.921]], "O": [[7.081, 3.765, 0.554], [4.007, 7.447, 2.07], [1.12, 2.787, 7.68], [1.055, 5.611, 5.369], [4.977, 0.604, 7.988], [3.186, 9.82, 3.49], [4.656, 4.526, 1.067], [4.042, 10.024, 0.863], [3.595, 5.894, 4.76], [6.216, 9.146, 2.135], [0.659, 0.997, 2.226], [8.198, 1.551, 1.672], [6.448, 0.186, 10.081], [6.187, 5.849, 9.395], [1.049, 7.668, 3.717], [2.131, 0.052, 7.057], [7.293, 1.876, 8.331], [3.682, 4.817, 8.517], [7.35, 9.268, 8.005], [1.953, 7.106, 8.207], [2.625, 2.35, 0.947], [3.553, 8.14, 6.094], [0.521, 5.646, 9.708], [3.21, 2.308, 5.071], [9.613, 5.892, 7.437], [10.05, 3.685, 3.715], [0.488, 8.187, 6.278], [8.202, 7.788, 6.128], [9.526, 0.479, 6.861], [6.648, 1.188, 5.924]], "Si": [[5.523, 0.305, 1.373], [1.027, 1.926, 0.872], [7.102, 2.726, 1.924], [6.984, 6.886, 5.505], [0.357, 4.445, 2.294], [6.829, 2.62, 6.85], [6.123, 5.123, 0.769], [4.571, 6.987, 5.499], [6.506, 0.44, 8.469], [9.127, 0.452, 2.441], [7.91, 5.549, 2.888], [0.362, 6.752, 8.559]]}}, "run_times": ["a learned potential's quench at 7 K/ps in LAMMPS, 4 melts to a run, 4 runs (398 to 403 atoms): 4,410 to 5,894 s each on 4 vCPUs (AMD EPYC).", "a learned potential's quench of 6 small cells in LAMMPS (78 atoms): 483 s on 4 vCPUs (AMD EPYC).", "r²SCAN relaxation, 6 runs (76 to 83 atoms): 25 to 71 s each on 16 vCPUs (AMD EPYC).", "r²SCAN single point, 6 runs (76 to 83 atoms): 6 to 14 s each on 16 vCPUs (AMD EPYC).", "HSE06 single point, 6 runs (76 to 83 atoms): 13 to 30 s each on 16 vCPUs (AMD EPYC)."]}